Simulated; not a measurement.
{"material": "amorphous C₅₈Si₄₂ at 1.357 g/cm³", "nominal_atomic_percent": {"C": 58.0, "Si": 42.0}, "how_its_cells_were_made": "Learned potentials, and not DFT, cooled six melts of 100 to 160 atoms. What became of them is those potentials' outcome in so small a cell, and needn't hold for a real film.", "remarks": ["Some of these results are doubtful; see the notes after them."], "no_result": "Its thermal conductivity was to be calculated by the theory of Allen and Feldman, in r²SCAN+rVV10 by the DFT code. Our mean needs 3 amorphous cells with a value, and it had 0.", "notes_on_the_results": {"remarks": ["2 of the 6 melts ended with crystallites or stacked layers, and are left out.", "At this density 4 of the 6 melts ended with a large hole, or with no network that runs through the cell in all three directions, and are left out."]}}